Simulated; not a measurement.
{"formula": "Rb6US6", "space_group": "R-3", "property": "Bader charges", "method": {"name": "r²SCAN+rVV10, with Bader's analysis of the density", "program": "our DFT code", "known_error": "In our tests on over 100 crystals, our DFT code's and VASP's mean charges of an element differed by 0.01 e in the median, and by about 0.3 e at most, in perchlorates, where our DFT code's match a calculation with all the electrons."}, "notes": ["A Bader charge is not an oxidation state: in a salt it's usually smaller, and in an alloy it also counts how the atoms share the space.", "Our own script averages the atoms' charges, and gives any maximum of the density on a bond between two like atoms of a non-metal or metalloid to those atoms.", "The values leave out spin–orbit coupling.", "The remaining notes are on the crystal's structure and ground state.", "The gap in r²SCAN+rVV10 is typically 20 to 30% too narrow, by our tests.", "With spin–orbit coupling a gap in r²SCAN+rVV10 is usually too narrow, so it needn't be nearer the real one than the gap without."], "caution": "The crystal's structure or ground state is in some doubt; see the notes after the results.", "values": {"mean_charges_e": {"Rb": 0.79, "U": 2.24, "S": -1.17}, "mean_basin_volumes_Å3": {"Rb": 26.5, "U": 17.8, "S": 34.7}}, "structure": {"cell": {"a": 13.049, "c": 7.916}, "sites": [["Rb", "18f", 0.055, 0.2696, 0.6181], ["U", "3a", 0, 0, 0], ["S", "18f", 0.031, 0.1774, 0.1853]], "relaxed_in": "r²SCAN+rVV10", "starting_structure": "a guess, made by putting other elements into another crystal's structure, and relaxing or resizing it with learned potentials"}, "ground_state": {"method": "r²SCAN+rVV10", "program": "our DFT code", "energy_above_hull_meV_per_atom": 0, "magnetic_order": "none"}, "notes_on_the_results": {"notes": ["The remaining notes are on the crystal's structure and ground state.", "The crystal's relaxation moved far from the starting structure."]}, "run_times": {"this_property": ["Our DFT code, r²SCAN+rVV10 single point with Bader charges (13 atoms, 5×5×5 k-mesh): 11 s on 16 vCPUs (AMD EPYC)."]}}